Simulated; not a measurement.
{"film": "amorphous In–Ga oxide (In:Ga = 1:1)", "defect": "an added O₂ molecule", "series": "O₂ molecules in amorphous In–Ga oxide (In:Ga = 1:1), from site to site", "method": "Plane-wave PAW DFT in our DFT code, at the one k-point (¼, ¼, ¼) and at the film's own fixed lattice. r²SCAN found the structures, with the middle of a smooth cutoff at 330 eV in the searches and then at 540 eV. HSE06, DD-PBE0 and HISS are single points at those structures, at 510 eV. DD-PBE0 has 1/ε∞ = 0.275 of exact exchange, by the film's calculated ε∞, and HISS is a double range-separated hybrid. An even number of electrons was relaxed without spin, and then tested for a lower magnetic state in r²SCAN, but not in the hybrids. \"HSE06, relaxed\" is no single point, but has each structure converged again in HSE06. At each charge DFT relaxed starting structures about the site. Where a first round of those gave a form of the wanted sort, with an even number of electrons, a learned potential proposed more. The lowest form of that sort was taken, which needn't be the lowest in the cell. Where hops were searched, it then settled, step by step, into any lower minimum that it reaches with its charge kept, either over less than 0.2 eV or, if that minimum is no hop away, by a way no higher than its lowest hop. The film wasn't annealed about it. The two added O stay bonded: as a molecule at 0, a superoxide at −1 and a peroxide at −2. Unlike other even forms, the molecule was relaxed with spin, as a triplet, and has to keep at least 1.4 of its spin of 2 on its own atoms. Two separate added O may lie lower, and so may the charge −4, as two oxide ions. The first starts lay within about 3.5 Å of the chosen O, and were followed wherever they relaxed to. No dispersion correction was added, which would lower a molecule's energy in the film. Its turning and rattling are treated as harmonic vibrations, which is crude in a wide void. A hop moves the defect by over 1.5 Å, or changes which anions are bonded to each other. It keeps its charge all the way, and in r²SCAN has a barrier back of at least 0.15 eV. Ways on which the charge leaves for a band weren't aimed at, and don't count. A hop may only cross the void that it's in, and leaving that can take several times as much, so the lowest doesn't show how mobile it is. It starts beside its cell's widest void, so the barriers to leaving that are probably higher than those between narrower places. Only the triplet's moves to other voids were aimed at, and at most sites only to those in which the molecule has at least 1.6 of its spin. That shuts out narrow voids, and any where it shares its spin with the film's O. A way counts if it keeps 1.4 at every minimum, though it may have less at a saddle. Splitting, or bonding to the film's O as a singlet, may be easier. A hop's barrier is r²SCAN's highest saddle over the start, with no zero-point energy or correction for images. Where it has several, those within 0.1 eV of that one were tested too, and some lower ones, as where its prefactor is large. Its rate adds the waiting time over any of them that lengthens the wait by a quarter or more in some method. An untested one may still be the slowest. A rate is along that one way, and counts no time in any minimum but the start. A hop's end may fall further. A single hop may be undone, so these aren't the activation energies of diffusion. Climbing-image nudged elastic bands (NEBs) ran towards the likeliest neighbouring minima. A saddle was sought at each hump, and any that converged was relaxed down both sides, until saddles, or NEBs with no hump, joined the two ends, or a few rounds had run. The lowest hops found are given, with each sort of end in turn. Rates are from harmonic transition-state theory with quantum modes and no thermal expansion, times Skodje and Truhlar's tunnelling factor for a parabolic barrier. A prefactor is one saddle's rate divided by exp(−barrier/kT), so it includes the zero-point energy, which the barrier leaves out. Every method's rate has r²SCAN's prefactor, in which any other mode within 15 cm⁻¹ of zero counts as 15. The modes are the whole cell's, at the lower cutoff. Structures and charges are r²SCAN's. A way that was still unjoined after a few rounds of NEBs was dropped, unless those put it under every joined hop, in which case more were run. In, Ga and Zn count as bonded to O, F or N within 2.65, 2.35 and 2.5 Å, and to Cl within 0.35 more. Two anions are bonded within 2.1 Å, or 2.3 with Cl. A metal's count of O leaves out an added O₂. Its bond to O is broken or made if it passes that length by 0.15 Å on both sides.", "film's_making": "The film is modelled by 8 cubic, periodic and stoichiometric cells of 180 atoms, with no surface and no hydrogen of their own. A learned potential cooled each from a melt, at 10 K/ps from 1,900 to 700 K, at no pressure. r²SCAN relaxed the cells to zero pressure, though a cube keeps a shear stress of about 1 GPa, and aged them: it put a vacancy (neutral, and +2) or a proton at each O, or a hydride beside each metal atom, relaxed, undid that and relaxed again, and kept any form that was over 0.04 eV lower with no O–O or metal–metal bond. A wider search can still find lower ones. A sputtered or ALD film isn't made so, and its structure may differ.", "known_errors": "At 14 sites of seven such defects in two compositions, r²SCAN's search was repeated with about twice the starts and paths. Two, of F and Cl in an O's place, found lower starts and hadn't ended. Of the others' 14 lowest barriers, eight stayed within 0.05 eV, and six fell, by 3 to 23%, so a lower hop is often missed. Converged again in cells four times as large, in r²SCAN at the lower cutoff, 13 barriers moved by 0.06 eV (root mean square; 4% of their mean), and one of them by about 20%. Another, which moves 26 atoms, didn't converge there. At the same structures, 94 r²SCAN barriers, none of them O₂'s, differed in VASP by 0.05 eV (root mean square; 4% of their mean), and the oxide ion's by 9%. Against the RPA at the same structures, 131 barriers of F, Cl, N₂ and the oxide ion differed by 8% in r²SCAN, 4% in HSE06, 5% in DD-PBE0 and 14% in HISS (root mean squares, over their mean of 1.3 eV). These defects' prefactors weren't tested, and nor was the harmonic approximation.", "lab_check": "We know of no measured barrier or rate that is surely this defect's, so these values are unchecked.", "cell": {"atoms": "In36 Ga36 O108", "side_Å": 13.26, "film's_density_g/cm³": 6.02}, "site": "cell 7, site 88, an O that was chosen beside its cell's widest void", "charges": [{"charge": "0", "start": {"it_is": "a triplet O₂ molecule", "bonds": ["O–O at 1.217 Å"], "its_anions": [{"atom": "O", "its_metals_(and_how_many_O_each_has)": "none", "Bader_charge_e": -0.02, "spin": 0.94}, {"atom": "O", "its_metals_(and_how_many_O_each_has)": "In at 2.59 Å (5 O)", "Bader_charge_e": -0.13, "spin": 0.84}]}, "other_charges'_lowest_forms,_with_electrons_at_the_conduction_edge": {"−1": {"away_Å": 0.3, "over_this_start,_with_that_move_but_no_barrier_eV": {"r²SCAN": -0.79, "HSE06": -1.01, "DD-PBE0": -1.41, "HISS": -1.43, "HSE06, relaxed": -0.98}}, "−2": {"away_Å": 2.1, "over_this_start,_with_that_move_but_no_barrier_eV": {"r²SCAN": -0.84, "HSE06": -1.21, "DD-PBE0": -2.0, "HISS": -2.05, "HSE06, relaxed": -1.22}}}, "search": "25 relaxations at neighbouring places, 20 NEBs and 23 saddles, some of which may be the same", "hops": [{"hop": "O₂ moves to another place", "its_move_Å": 5.24, "saddles_on_the_way": 3, "film's_change": {"furthest_move": "O by 5.45 Å", "move_over_0.5_Å": "9 O and 4 Ga", "bonds_broken": "4 In–O and 4 Ga–O", "bonds_made": "3 In–O and 3 Ga–O"}, "saddle": {"its_unstable_mode_moves_most": "O", "bonds": ["O–O at 1.280 Å"], "its_anions": [{"atom": "O", "its_metals_(and_how_many_O_each_has)": "Ga at 2.31 Å (4 O), In at 2.48 Å (5 O)", "Bader_charge_e": -0.29, "spin": 0.59}, {"atom": "O", "its_metals_(and_how_many_O_each_has)": "In at 2.41 Å (6 O), In at 2.49 Å (5 O)", "Bader_charge_e": -0.14, "spin": 0.83}], "moving_O's_metals": "In at 2.41 Å (6 O), In at 2.49 Å (5 O)", "atoms_within_3.5_Å_of_the_moving_O_xyz": "O 0.00 0.00 0.00; O 1.12 0.62 0.06; O -1.78 1.34 -0.66; In -0.60 0.54 -2.27; O 0.81 -1.16 -1.96; O -0.22 0.85 2.32; In -0.57 2.32 0.71; O 1.46 -1.63 1.22; Ga 2.06 -1.39 -0.58; Ga 1.45 -0.04 2.33; O -0.84 -2.76 -0.15; O 0.36 2.67 -1.38; O -2.00 -1.06 -2.33; Ga 0.22 -3.02 1.34; Ga -0.89 -2.51 -2.00; O 2.60 1.18 -1.97", "imaginary_wavenumber_cm⁻¹": 56}, "end": {"it_is": "a triplet O₂ molecule", "bonds": ["O–O at 1.217 Å"], "its_anions": [{"atom": "O", "its_metals_(and_how_many_O_each_has)": "none", "Bader_charge_e": -0.01, "spin": 0.95}, {"atom": "O", "its_metals_(and_how_many_O_each_has)": "In at 2.51 Å (5 O)", "Bader_charge_e": -0.2, "spin": 0.73}]}, "end_over_the_start_eV": {"r²SCAN": 1.62, "HSE06": 1.72, "DD-PBE0": 1.72, "HISS": 1.75, "HSE06, relaxed": 1.75}, "barrier_eV": {"r²SCAN": 2.72, "HSE06": 3.03, "DD-PBE0": 3.08, "HISS": 3.27, "HSE06, relaxed": 3.03}, "barrier's_range_across_methods": {"eV": 0.55, "percent_of_their_mean": 18}, "zero-point_change_eV": 0.0, "rates": {"100 °C": {"prefactor_THz": 1.6, "log10_of_the_rate_per_second": {"r²SCAN": -24.6, "HSE06": -28.8, "DD-PBE0": -29.3, "HISS": -31.9, "HSE06, relaxed": -28.8}, "range_in_decades": 7.4}, "250 °C": {"prefactor_THz": 1.5, "log10_of_the_rate_per_second": {"r²SCAN": -14.0, "HSE06": -17.1, "DD-PBE0": -17.5, "HISS": -19.3, "HSE06, relaxed": -17.1}, "range_in_decades": 5.3}, "400 °C": {"prefactor_THz": 1.5, "log10_of_the_rate_per_second": {"r²SCAN": -8.2, "HSE06": -10.6, "DD-PBE0": -10.9, "HISS": -12.3, "HSE06, relaxed": -10.6}, "range_in_decades": 4.1}}, "notes": ["Much of the cell rearranges on the way, so its barrier and prefactor may depend strongly on the cell's size."]}], "notes": ["r²SCAN's search found a way at about 1.31 eV on which its charge or spin doesn't stay in place, and which isn't counted.", "While its hops were searched, it settled 0.40 eV under the first search's lowest form, in r²SCAN, and they start from there.", "In r²SCAN, HSE06, DD-PBE0, HISS and relaxed HSE06, another charge's lowest form lies under the top of every hop that was found, so it may sooner change its charge in a film that has free electrons. Doing so in place may take more."]}], "note_on_the_runs": "A run of rough relaxations has up to four, with the time of all and the steps of the longest.", "run_times": ["rough r²SCAN relaxations of a search, in our DFT code, 7 runs (182 atoms): 135 to 1,767 s each on 8 vCPUs (AMD EPYC, AMD EPYC 9755).", "rough r²SCAN bands, with their saddles and descents, in our DFT code, 20 runs (182 atoms): 802 to 17,596 s each on 8 vCPUs (AMD EPYC, AMD EPYC 9755, Intel Xeon).", "r²SCAN saddle search and single point, in our DFT code (182 atoms): 2,095 s on 16 vCPUs (Intel Xeon).", "single points in HSE06, DD-PBE0, HISS, with the search for lower states, in our DFT code, 2 runs (182 atoms): 205 to 317 s each on one H100.", "HSE06 saddle search and single point, in our DFT code (182 atoms): 113 s on one H100.", "r²SCAN relaxation and single point, in our DFT code (182 atoms): 486 s on 16 vCPUs (AMD EPYC).", "HSE06 relaxation and single point, in our DFT code (182 atoms): 83 s on one H100.", "the whole cell's rough r²SCAN force constants, by finite differences, in our DFT code, 2 runs (182 atoms): 350 to 369 s each on one H100."]}